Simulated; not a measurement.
{"series": "Diffusion of Cr along the Σ3 (111)[1-10] symmetric tilt boundary of metals", "what_changes": "the host", "about": "These values are gathered from the members' own records, and the series may have further members that aren't given here. A pair of members is compared in the methods that have both. The methods disagree on it if two put it in opposite orders, each by more than any stated margin, and it's otherwise too close to tell if one is within that margin. Signs are counted likewise. A percentage is null where the mean size is within the margin. Agreement between methods doesn't show that they're right.", "quantities": [{"quantity": "activation energy in the easiest direction, in eV", "methods_and_checks": ["r²SCAN forms and saddles in the DFT code, from a learned potential's search, with the other methods as single points on those structures, scaled to their own lattices. They're at 0 K, with one defect in a small periodic cell. Each activation energy counts from the lowest state in its own cell, so a boundary that binds the mover can have a higher one than the crystal and still carry more. H, B, C, N and O were made to travel only as interstitials. This sort missed its lab check, of activation energies in metals. Differences between guests in one metal were off by 0.41 eV, or 148% of their measured size. Differences between metals' self-diffusion were off by 0.50 eV, or 54% of their measured size. Most guests' measurements are of the triple product, which includes segregation, and were compared with the route's top over the guest in the perfect crystal. The median of three of our higher-energy boundaries stood for a polycrystal. Each was taken in its easiest direction, though a real polycrystal needs the harder ones too."], "members": [{"member": "Cu (fcc)", "r²SCAN": 1.85, "PBEsol": 2.01, "RPBE": 1.62}, {"member": "Mo (bcc)", "r²SCAN": 2.29, "PBEsol": 2.45, "RPBE": 2.22}], "agreement": {"margin": 0.05, "PBEsol against r²SCAN": {"on_each_member's_sign": {"agree": 2, "disagree": 0}, "on_each_pair's_order": {"agree": 1, "disagree": 0}, "mean_difference": 0.16, "mean_absolute_difference_as_percent_of_the_mean_size": 7.7, "mean_absolute_difference_in_changes_between_members_as_percent_of_their_mean_size": 0.0}, "RPBE against r²SCAN": {"on_each_member's_sign": {"agree": 2, "disagree": 0}, "on_each_pair's_order": {"agree": 1, "disagree": 0}, "mean_difference": -0.15, "mean_absolute_difference_as_percent_of_the_mean_size": 7.2, "mean_absolute_difference_in_changes_between_members_as_percent_of_their_mean_size": 36.4}}}, {"quantity": "segregation energy of the lowest state, in eV (negative where it's bound)", "methods_and_checks": ["r²SCAN forms and saddles in the DFT code, from a learned potential's search, with the other methods as single points on those structures, scaled to their own lattices. They're at 0 K, with one defect in a small periodic cell. Each activation energy counts from the lowest state in its own cell, so a boundary that binds the mover can have a higher one than the crystal and still carry more. H, B, C, N and O were made to travel only as interstitials. This sort missed its lab check, of activation energies in metals. Differences between guests in one metal were off by 0.41 eV, or 148% of their measured size. Differences between metals' self-diffusion were off by 0.50 eV, or 54% of their measured size. Most guests' measurements are of the triple product, which includes segregation, and were compared with the route's top over the guest in the perfect crystal. The median of three of our higher-energy boundaries stood for a polycrystal. Each was taken in its easiest direction, though a real polycrystal needs the harder ones too."], "members": [{"member": "Cu (fcc)", "r²SCAN": 0.03, "PBEsol": 0.03, "RPBE": 0.02}, {"member": "Mo (bcc)", "r²SCAN": -0.65, "PBEsol": -0.65, "RPBE": -0.58}], "agreement": {"margin": 0.05, "PBEsol against r²SCAN": {"on_each_member's_sign": {"agree": 1, "disagree": 0, "too_close_to_tell": 1}, "on_each_pair's_order": {"agree": 1, "disagree": 0}, "mean_difference": 0.0, "mean_absolute_difference_as_percent_of_the_mean_size": 0.0, "mean_absolute_difference_in_changes_between_members_as_percent_of_their_mean_size": 0.0}, "RPBE against r²SCAN": {"on_each_member's_sign": {"agree": 1, "disagree": 0, "too_close_to_tell": 1}, "on_each_pair's_order": {"agree": 1, "disagree": 0}, "mean_difference": 0.03, "mean_absolute_difference_as_percent_of_the_mean_size": 11.8, "mean_absolute_difference_in_changes_between_members_as_percent_of_their_mean_size": 11.8}}}, {"quantity": "activation energy in the easiest direction less the perfect crystal's, in eV", "methods_and_checks": ["r²SCAN forms and saddles in the DFT code, from a learned potential's search, with the other methods as single points on those structures, scaled to their own lattices. They're at 0 K, with one defect in a small periodic cell. Each activation energy counts from the lowest state in its own cell, so a boundary that binds the mover can have a higher one than the crystal and still carry more. H, B, C, N and O were made to travel only as interstitials. This sort missed its lab check, of activation energies in metals. Differences between guests in one metal were off by 0.41 eV, or 148% of their measured size. Differences between metals' self-diffusion were off by 0.50 eV, or 54% of their measured size. Most guests' measurements are of the triple product, which includes segregation, and were compared with the route's top over the guest in the perfect crystal. The median of three of our higher-energy boundaries stood for a polycrystal. Each was taken in its easiest direction, though a real polycrystal needs the harder ones too."], "members": [{"member": "Cu (fcc)", "r²SCAN": -0.03, "PBEsol": -0.02, "RPBE": -0.03}, {"member": "Mo (bcc)", "r²SCAN": -2.02, "PBEsol": -1.67, "RPBE": -1.64}], "agreement": {"margin": 0.05, "PBEsol against r²SCAN": {"on_each_member's_sign": {"agree": 1, "disagree": 0, "too_close_to_tell": 1}, "on_each_pair's_order": {"agree": 1, "disagree": 0}, "mean_difference": 0.18, "mean_absolute_difference_as_percent_of_the_mean_size": 17.6, "mean_absolute_difference_in_changes_between_members_as_percent_of_their_mean_size": 17.1}, "RPBE against r²SCAN": {"on_each_member's_sign": {"agree": 1, "disagree": 0, "too_close_to_tell": 1}, "on_each_pair's_order": {"agree": 1, "disagree": 0}, "mean_difference": 0.19, "mean_absolute_difference_as_percent_of_the_mean_size": 18.5, "mean_absolute_difference_in_changes_between_members_as_percent_of_their_mean_size": 19.1}}}, {"quantity": "activation energy of that mover's dilute flux in the easiest direction less the perfect crystal's, in eV (with the segregation energy counted)", "methods_and_checks": ["r²SCAN forms and saddles in the DFT code, from a learned potential's search, with the other methods as single points on those structures, scaled to their own lattices. They're at 0 K, with one defect in a small periodic cell. Each activation energy counts from the lowest state in its own cell, so a boundary that binds the mover can have a higher one than the crystal and still carry more. H, B, C, N and O were made to travel only as interstitials. This sort missed its lab check, of activation energies in metals. Differences between guests in one metal were off by 0.41 eV, or 148% of their measured size. Differences between metals' self-diffusion were off by 0.50 eV, or 54% of their measured size. Most guests' measurements are of the triple product, which includes segregation, and were compared with the route's top over the guest in the perfect crystal. The median of three of our higher-energy boundaries stood for a polycrystal. Each was taken in its easiest direction, though a real polycrystal needs the harder ones too."], "members": [{"member": "Cu (fcc)", "r²SCAN": -0.01, "PBEsol": 0.02, "RPBE": 0.0}, {"member": "Mo (bcc)", "r²SCAN": -2.68, "PBEsol": -2.33, "RPBE": -2.22}], "agreement": {"margin": 0.05, "PBEsol against r²SCAN": {"on_each_member's_sign": {"agree": 1, "disagree": 0, "too_close_to_tell": 1}, "on_each_pair's_order": {"agree": 1, "disagree": 0}, "mean_difference": 0.19, "mean_absolute_difference_as_percent_of_the_mean_size": 14.1, "mean_absolute_difference_in_changes_between_members_as_percent_of_their_mean_size": 12.0}, "RPBE against r²SCAN": {"on_each_member's_sign": {"agree": 1, "disagree": 0, "too_close_to_tell": 1}, "on_each_pair's_order": {"agree": 1, "disagree": 0}, "mean_difference": 0.235, "mean_absolute_difference_as_percent_of_the_mean_size": 17.5, "mean_absolute_difference_in_changes_between_members_as_percent_of_their_mean_size": 16.9}}}]}